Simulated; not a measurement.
{"formula": "MgPTe3", "space_group": "C2/m", "property": "band gap", "method": {"name": "HSE06, without phonons or spin–orbit coupling, but for the values that name the coupling", "program": "dft", "known_error": "In our tests on 150 semiconductors to which it gave 1 to 4 eV, HSE06 missed the measured gap by 0.3 eV on average, and was up to about 1 eV too narrow in ionic ones."}, "notes": ["HSE06's band edges were sought on its k-mesh, at points where the ground state's bands lie at or near their edges, and where its own levels pointed to a narrower gap. So a place that symmetry doesn't fix is usually taken from those bands, and is only rough.", "The change that spin–orbit coupling makes to the gap is from HSE06 made self-consistent with it.", "Coordinates of k are in the reciprocal axes of the conventional cell."], "values": {"band_gap_eV": 1.48, "gap_type": "indirect", "valence_top_at": "near k = (0.33, 1, −0.33)", "conduction_bottom_at": "near k = (0.64, 0, 0.03)", "least_direct_gap_eV": 1.57, "least_direct_gap_at": "near k = (0.3, 1, −0.14)", "band_gap_with_spin_orbit_eV": 1.44, "least_direct_gap_with_spin_orbit_eV": 1.51}, "structure": {"cell": {"a": 6.957, "b": 12.052, "c": 7.622, "beta": 107.27}, "sites": [["Mg", "4g", 0, 0.1668, 0], ["P", "4i", 0.4499, 0, 0.8452], ["Te", "4i", 0.2465, 0, 0.2532], ["Te", "8j", 0.2501, 0.3322, 0.2536]], "relaxed_in": "r²SCAN+rVV10", "starting_structure": "a guess, made by putting other elements into another crystal's structure, and relaxing or resizing it with learned potentials"}, "ground_state": {"method": "r²SCAN+rVV10", "program": "dft", "energy_above_hull_meV_per_atom": 52, "band_gap_eV": 1.05, "band_gap_with_spin_orbit_eV": 1.01, "magnetic_order": "none"}, "notes_on_the_results": {"notes": ["At their nearest, the two edges' k-points lie 0.27 Å⁻¹ apart."]}, "run_times": {"this_property": ["HSE06 single point with band energies, 2 runs (10 atoms): 21 s (18 k-points, bands at 3 k-points) and 49 s (4×4×4 k-mesh, bands at 4 k-points) on 16 vCPUs (AMD EPYC).", "HSE06+SOC single point with band energies (10 atoms, 18 k-points, bands at 3 k-points): 2.4 min on 16 vCPUs (AMD EPYC).", "Together these used 57 vCPU-minutes."]}}